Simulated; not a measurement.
{"material": "R-3m KLaO₂(0001) on I4/mmm Bi₂O₂Se(101)", "family": "junctions of semiconductors and insulators", "design": {"substrate": "Bi2O2Se", "film": "KLaO2", "fit": 1}, "method": "One abrupt interface between two stoichiometric slabs in vacuum, at 0 K, with the film strained to the substrate. Indices are on the axes of each space group's standard setting. Each crystal was relaxed beforehand in r²SCAN+rVV10 in VASP. The learned potential PET-MAD ranked its faces and endings, and with D3 chose the arrangement, and but for magnetic metals and some other magnets set the film's thinning and inner displacements and each slab's far face, which DFT holds as they are. r²SCAN+rVV10 in our DFT code (PAW, 480 eV, dipole correction) relaxed up to 6 Å on each side of the interface, and the same atoms of each slab alone, for up to three pairs of endings. The values are those of the pair with the highest work of separation less the cost of its two cuts, which is the potential's less what the bare slabs gain in DFT. Band edges are those of the unstrained bulk crystals in HSE06, plus any spin–orbit shift, lined up by the atoms' potentials in each slab's middle, and followed to the interface along any field there. The spin–orbit shifts of Bi₂O₂Se are HSE06's own, on that build. They're how far the whole zone's edges move, against the mean potential, when the coupling is turned on. The spin–orbit shifts of KLaO₂ are from r²SCAN in VASP.", "check_against_measurements": {"summary": "The valence offsets were compared with published measurements on 103 pairs, whatever face was measured, and the conduction offsets on 40, many of them derived from measured gaps. They were 0.91 and 0.93 eV off (root mean square). Half of the valence offsets were within 0.38 eV, but 19 missed by over 1 eV, and the worst by 3.9 eV. Sorted afterwards, those with a face that is said to be made neutral by a partly filled plane, or with a warning of a field, did no better than predicting no change, and those with a gap of over 6 eV were about 1.2 eV off. The work and the dipole are unchecked. About a fifth of the library was added after this comparison: most of its magnets, ordered alloys and semimetals, every crystal of over 24 atoms, and those with Pr, Nd or a noble gas.", "properties": {"valence offset": {"bar": "missed, with a mean error in a change of 0.92 eV, against a bar of 0.35 and 1.76 for predicting no change", "least_change_taken_as_resolved": "0.95 eV"}, "conduction offset": {"bar": "missed, with a mean error in a change of 0.70 eV, against a bar of 0.35 and 1.42 for predicting no change", "least_change_taken_as_resolved": "0.95 eV"}}}, "known_limit": "Our DFT code often warns that a k-mesh, which is shifted off Γ, lacks the crystal's symmetry. For 107 bulk crystals with that warning, the HSE06 gaps were within 0.1 eV of VASP's. Its effect on the slabs is untested.", "warnings": ["Nothing tests how far the two crystals would react in time, or whether this interface could be grown. Other faces, endings or oxygen contents can give very different values."], "caution": "Some of these results are doubtful; see the notes after them.", "substrate": {"formula": "Bi2O2Se", "space_group": "I4/mmm", "lattice_lengths_A": [3.884, 3.884, 12.224], "face": "(101)", "cells_in_the_ending": 1, "outer_planes_before_relaxing": "Bi, O at 0.4 Å, Se at 1.3 Å, O at 2.2 Å", "on_the_relaxed_bare_face": "each element's outermost atom lies at a depth of 0.0 Å for Bi, 0.2 Å for O and 1.1 Å for Se", "hse06_gap_eV": 0.86, "r2scan_rvv10_gap_without_spin_orbit_coupling_eV": 0.85, "spin_orbit_coupling_included": true, "bare_ionisation_energy_eV": 4.83, "bare_electron_affinity_eV": 3.98}, "film": {"formula": "KLaO2", "space_group": "R-3m", "lattice_lengths_A": [3.703, 3.703, 18.497], "face": "(0001)", "cells_in_the_ending": 2, "outer_planes_before_relaxing": "K, O₂ at 1.9 Å", "on_the_relaxed_bare_face": "each element's outermost atom lies at a depth of 0.0 Å for K, 1.5 Å for O and 2.6 Å for La", "note": "The lattice lengths are the unstrained crystal's, and the bare levels the strained film's.", "hse06_gap_eV": 5.13, "r2scan_rvv10_gap_without_spin_orbit_coupling_eV": 4.18, "spin_orbit_coupling_included": true, "bare_ionisation_energy_eV": 2.74, "bare_electron_affinity_eV": -2.39}, "fit": "4 cells of KLaO₂(0001) on 2 of Bi₂O₂Se(101), with [11-20] along [010], in 49.8 Å² and 108 atoms; the film is strained by +4.9% and +0.0% in the plane and −1.6% along its normal", "values": {"valence_offset_eV": -1.12, "conduction_offset_eV": 3.16, "work_of_separation_J_per_m2": 0.89, "shortest_distance_across_A": 2.32, "interface_dipole_eV": -3.21, "alignment": "straddling (type I), with the lower conduction edge in Bi₂O₂Se and the higher valence edge in Bi₂O₂Se"}, "standard_errors": {}, "definitions": {"valence_offset_eV": "The film's valence edge less the substrate's.", "conduction_offset_eV": "The film's conduction edge less the substrate's.", "work_of_separation_J_per_m2": "The energy to part the interface into two relaxed slabs, with the film still strained.", "shortest_distance_across_A": "The shortest distance between an atom of the substrate and one of the film.", "interface_dipole_eV": "How far joining raises the film's levels against the substrate's, from where a common vacuum level puts them."}, "search": ["the learned potential PET-MAD, with D3's dispersion, relaxed 32 placings, and has a work of separation of 0.97 J/m² for this one", "Bi₂O₂Se ends, before relaxing and in one cell of its face, in Bi, O at 0.4 Å, Se at 1.3 Å, O at 2.2 Å", "KLaO₂(0001) is made neutral by a partly filled outer plane, and ends, before relaxing and in 2 cells of its face, in K, O₂ at 1.9 Å"], "other_endings": [], "bonding": "shortest distance across 2.32 Å (O–Bi, the film's atom first); contacts within 1.17 times their covalent radii and 0.7 Å of both atoms' shortest: O–Bi 2.0 per nm² at 2.32 Å, K–O 6.0 per nm² at 2.47–2.95 Å, K–Se 2.0 per nm² at 2.95 Å", "structure": {"cell_A": [[3.884, 0.0, 0.0], [0.0, 12.826, 0.0], [0.0, 0.0, 53.76]], "symbols": "Bi O Se O Bi Bi O Se O Bi Bi O Se O Bi Bi O Se O Bi Bi O Se O Bi Bi O Se O Bi Bi O Se O Bi Bi O Se O Bi Bi O Se O Bi Bi O Se O Bi Bi O Se O Bi Bi O Se O Bi K O O La La O O K K O O La La O O K K O O La La O O K K O O La La O O K K O O La La O O K K O O La La O O K", "substrate_atoms": 60, "positions_from_the_learned_potential_A": [[3.87, 1.36, 7.06], [1.94, 2.59, 7.23], [0.01, 5.84, 8.16], [3.88, 2.23, 9.04], [1.94, 3.43, 9.25], [3.88, 0.46, 10.63], [1.94, 1.75, 10.92], [3.88, 4.71, 11.84], [3.88, 1.2, 12.76], [1.94, 2.41, 13.14], [1.94, 5.83, 14.23], [1.94, 0.62, 14.61], [3.88, 3.53, 15.54], [3.88, 0.03, 16.46], [1.94, 1.23, 16.85], [1.94, 4.65, 17.93], [3.88, 5.85, 18.32], [3.88, 2.35, 19.24], [1.94, 5.27, 20.17], [1.94, 0.05, 20.55], [1.94, 3.48, 21.64], [3.88, 4.68, 22.02], [3.88, 1.16, 22.95], [1.94, 4.13, 23.83], [0.0, 5.42, 24.11], [1.95, 2.4, 25.38], [0.0, 3.61, 25.67], [3.88, 0.07, 26.67], [1.94, 3.24, 27.45], [3.87, 4.44, 27.65], [1.93, 7.77, 7.06], [3.88, 9.01, 7.23], [1.95, 12.25, 8.16], [1.94, 8.64, 9.04], [3.88, 9.84, 9.25], [1.94, 6.87, 10.63], [0.0, 8.17, 10.92], [1.94, 11.12, 11.84], [1.94, 7.62, 12.76], [3.88, 8.82, 13.14], [3.88, 12.24, 14.23], [3.88, 7.03, 14.61], [1.94, 9.94, 15.54], [1.94, 6.44, 16.46], [3.88, 7.64, 16.85], [3.88, 11.06, 17.93], [1.94, 12.27, 18.32], [1.94, 8.77, 19.24], [3.88, 11.68, 20.17], [3.88, 6.47, 20.55], [3.88, 9.89, 21.64], [1.94, 11.09, 22.02], [1.94, 7.61, 22.96], [3.88, 10.52, 23.95], [1.95, 11.8, 24.24], [3.88, 8.93, 25.58], [1.94, 10.04, 25.89], [1.96, 6.32, 26.45], [3.88, 9.54, 27.81], [1.95, 10.82, 28.09], [1.93, 1.37, 46.7], [1.93, 12.28, 44.96], [3.87, 2.46, 45.17], [1.92, 3.66, 44.04], [3.86, 0.43, 43.83], [1.92, 1.57, 42.73], [3.87, 11.06, 42.8], [3.86, 2.6, 40.9], [1.92, 12.22, 40.9], [3.86, 0.46, 39.03], [1.92, 3.67, 39.03], [3.86, 11.15, 37.87], [1.92, 1.53, 37.87], [3.86, 2.59, 36.71], [1.92, 12.21, 36.71], [1.92, 3.66, 34.83], [3.86, 0.46, 34.83], [1.92, 1.45, 33.08], [3.86, 4.78, 33.05], [1.92, 12.24, 31.83], [3.86, 2.62, 31.89], [1.92, 3.59, 30.87], [3.86, 0.49, 30.8], [1.92, 1.36, 29.04], [1.93, 7.78, 46.7], [1.93, 5.87, 44.96], [3.87, 8.87, 45.17], [1.92, 10.08, 44.04], [3.86, 6.85, 43.83], [1.92, 7.98, 42.73], [3.87, 4.65, 42.8], [3.86, 9.01, 40.9], [1.92, 5.8, 40.9], [3.86, 6.87, 39.03], [1.92, 10.08, 39.03], [3.86, 4.73, 37.87], [1.92, 7.94, 37.87], [3.86, 9.01, 36.71], [1.92, 5.8, 36.71], [1.92, 10.08, 34.83], [3.86, 6.87, 34.83], [1.92, 8.06, 32.85], [3.86, 11.1, 32.95], [1.91, 5.77, 31.79], [3.86, 9.04, 31.7], [1.93, 10.13, 30.37], [3.86, 6.87, 30.72], [1.9, 7.74, 29.03]], "relaxed_positions_A": [[3.87, 1.36, 7.06], [1.94, 2.59, 7.23], [0.01, 5.84, 8.16], [3.88, 2.23, 9.04], [1.94, 3.43, 9.25], [3.88, 0.46, 10.63], [1.94, 1.75, 10.92], [3.88, 4.71, 11.84], [3.88, 1.2, 12.76], [1.94, 2.41, 13.14], [1.94, 5.83, 14.23], [1.94, 0.62, 14.61], [3.88, 3.53, 15.54], [3.88, 0.03, 16.46], [1.94, 1.23, 16.85], [1.94, 4.65, 17.93], [3.88, 5.85, 18.32], [3.88, 2.35, 19.24], [1.94, 5.27, 20.17], [1.94, 0.05, 20.55], [1.94, 3.48, 21.64], [3.88, 4.68, 22.02], [3.88, 1.14, 22.94], [1.94, 4.13, 23.82], [0.0, 5.4, 24.12], [1.94, 2.41, 25.41], [0.0, 3.61, 25.69], [3.88, 0.06, 26.65], [1.94, 3.23, 27.46], [3.87, 4.43, 27.69], [1.93, 7.77, 7.06], [3.88, 9.01, 7.23], [1.95, 12.25, 8.16], [1.94, 8.64, 9.04], [3.88, 9.84, 9.25], [1.94, 6.87, 10.63], [0.0, 8.17, 10.92], [1.94, 11.12, 11.84], [1.94, 7.62, 12.76], [3.88, 8.82, 13.14], [3.88, 12.24, 14.23], [3.88, 7.03, 14.61], [1.94, 9.94, 15.54], [1.94, 6.44, 16.46], [3.88, 7.64, 16.85], [3.88, 11.06, 17.93], [1.94, 12.27, 18.32], [1.94, 8.77, 19.24], [3.88, 11.68, 20.17], [3.88, 6.47, 20.55], [3.88, 9.89, 21.64], [1.94, 11.09, 22.02], [1.94, 7.6, 22.94], [3.88, 10.51, 23.94], [1.95, 11.78, 24.25], [3.88, 8.93, 25.58], [1.94, 10.02, 25.89], [1.95, 6.3, 26.48], [3.88, 9.55, 27.8], [1.94, 10.82, 28.1], [1.93, 1.36, 46.72], [1.93, 12.28, 44.98], [3.87, 2.45, 45.19], [1.92, 3.66, 44.06], [3.86, 0.43, 43.85], [1.92, 1.57, 42.74], [3.87, 11.06, 42.82], [3.86, 2.59, 40.92], [1.92, 12.21, 40.92], [3.86, 0.45, 39.05], [1.92, 3.66, 39.05], [3.86, 11.14, 37.89], [1.92, 1.52, 37.89], [3.86, 2.59, 36.73], [1.92, 12.21, 36.73], [1.92, 3.66, 34.85], [3.86, 0.45, 34.85], [1.92, 1.46, 33.08], [3.86, 4.79, 33.05], [1.92, 12.25, 31.85], [3.86, 2.62, 31.9], [1.92, 3.59, 30.85], [3.86, 0.49, 30.81], [1.92, 1.35, 29.05], [1.93, 7.78, 46.72], [1.93, 5.86, 44.98], [3.87, 8.87, 45.19], [1.92, 10.07, 44.06], [3.86, 6.84, 43.85], [1.92, 7.98, 42.74], [3.87, 4.64, 42.82], [3.86, 9.0, 40.92], [1.92, 5.8, 40.92], [3.86, 6.87, 39.05], [1.92, 10.07, 39.05], [3.86, 4.73, 37.89], [1.92, 7.94, 37.89], [3.86, 9.0, 36.73], [1.92, 5.79, 36.73], [1.92, 10.07, 34.85], [3.86, 6.87, 34.85], [1.92, 8.08, 32.84], [3.86, 11.09, 32.95], [1.92, 5.77, 31.8], [3.86, 9.04, 31.71], [1.93, 10.15, 30.33], [3.86, 6.87, 30.71], [1.91, 7.74, 29.05]], "largest_force_eV_per_A": 0.079}, "notes_on_the_results": {"warnings": ["Alone, the slab of KLaO₂ has states deep in its gap, as a face that isn't fully reconstructed does. Its bare levels, the dipole and the work may therefore be far from a real surface's, and so may the line-up where the crystals hardly bond.", "The comparison with measurements had no search of the whole zone, and took every spin–orbit shift from r²SCAN, so it doesn't test how the edges of Bi₂O₂Se are found here."]}, "run_times": ["structure search with the learned potential PET-MAD and D3 (108 atoms): 248 s on 16 vCPUs (AMD EPYC).", "r²SCAN+rVV10 potentials and edges of a bulk crystal in our DFT code, 2 runs (4 to 5 atoms): 4 to 5 s each on 16 vCPUs (AMD EPYC).", "HSE06 band edges of a bulk crystal in our DFT code, 2 runs (4 to 5 atoms): 6 s each on 16 vCPUs (AMD EPYC).", "r²SCAN+rVV10 relaxation of a slab in our DFT code, 3 runs (48 to 108 atoms): 44 to 553 s each on 16 vCPUs (AMD EPYC).", "r²SCAN+rVV10 single point of a slab in our DFT code, 3 runs (48 to 108 atoms): 31 to 228 s each on 16 vCPUs (AMD EPYC, Intel Xeon).", "HSE06 band edges of Bi₂O₂Se, at listed points and over the zone, in our DFT code (5 atoms): 14 s on 16 vCPUs (AMD EPYC).", "HSE06 band edges of Bi₂O₂Se over the zone, without and with spin–orbit coupling, each started from r²SCAN, in our DFT code (5 atoms): 34 s on 16 vCPUs (Intel Xeon).", "HSE06 band edges of KLaO₂, at listed points and over the zone, in our DFT code (4 atoms): 11 s on 16 vCPUs (AMD EPYC)."]}